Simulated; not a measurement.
{"material": "P6₃/mmc Hf(10-11) on Pm-3m SrZrO₃(110)", "family": "metals on semiconductors and insulators", "design": {"substrate": "SrZrO3 Pm-3m", "film": "Hf", "fit": 1}, "method": "One abrupt interface between two stoichiometric slabs in vacuum, at 0 K, with the film strained to the substrate. Indices are on the axes of each space group's standard setting. Each crystal was relaxed beforehand in r²SCAN+rVV10 in VASP. The learned potential PET-MAD ranked its faces and endings, and with D3 chose the arrangement, and but for magnetic metals and some other magnets set the film's thinning and inner displacements and each slab's far face, which DFT holds as they are. r²SCAN+rVV10 in our DFT code (PAW, 480 eV, dipole correction) relaxed up to 6 Å on each side of the interface, and the same atoms of each slab alone, for up to three pairs of endings. The values are those of the pair with the highest work of separation less the cost of its two cuts, which is the potential's less what the bare slabs gain in DFT. Band edges are those of the unstrained bulk crystals in HSE06, plus any spin–orbit shift from r²SCAN in VASP, lined up by the atoms' potentials in each slab's middle, and followed to the interface along any field there.", "check_against_measurements": {"summary": "The barriers were compared with published measurements on 249 pairs, whatever face was measured and with a pair's two barriers related by its measured gap, and were 0.45 eV off for electrons and 0.53 for holes (root mean square), with the largest misses on wide gaps. Their differences between two substrates under one metal beat predicting none, though for electrons only narrowly without the gaps of over 5 eV, but those between two metals on one substrate didn't: they were 0.44 eV off against 0.38, though 70% of those measured at 0.2 eV or more had the right sign. The works were compared with those of 62 pairs, mostly from liquid drops on ceramics or glass and then raised by 28% (the median by which the solid metals' calculated surface energies exceed their liquids' measured surface tensions), and were 0.76 J/m² too high on average, most of all on nitrides, SiC and diamond, and their differences were worse than predicting none (1.04 against 0.54 J/m²). The dipole is unchecked. Where two metals' barriers were calculated to differ by 0.65 eV or more, the measured difference was typically a third of that, so a ranking of metals is the calculation's, and may not hold in real contacts. The 25 electron barriers that were calculated at 0.6 eV or less, with 1.5 eV or more for holes, were 0.5 eV too low on average. About a fifth of the library was added after this comparison: most of its magnets, ordered alloys and semimetals, every crystal of over 24 atoms, and those with Pr, Nd or a noble gas. Eleven electron barriers with those metals, seven of them Cr's, were then 0.77 eV off, or 0.43 without Cr on BN, which was 2.2 eV too low. Three more were stopped unfinished.", "properties": {"electron barrier": {"bar": "missed, with an error in a change of substrate of 0.63 eV, against a bar of 0.40 and 1.31 for predicting no change", "least_change_taken_as_resolved": "0.65 eV"}, "hole barrier": {"bar": "missed, with an error in a change of substrate of 0.80 eV, against a bar of 0.40 and 1.71 for predicting no change", "least_change_taken_as_resolved": "0.8 eV"}}, "failed": {"a barrier's change between two metals on one substrate": "an error of 0.44 eV, against a bar of 0.40 and 0.38 for predicting no change", "work of separation": "an error in a change of 1.04 J/m², against a bar of 0.45 and 0.54 for predicting no change"}}, "known_limit": "Against measurements of liquid metals on crystals with a gap, this method's works of separation did worse than predicting no change. They are those of ideal, clean faces, and can be many times the measured ones, above all on diamond, SiC and nitrides.", "warnings": ["Nothing tests how far the two crystals would react in time, or whether this interface could be grown. Other faces, endings or oxygen contents can give very different values."], "caution": "Some of these results are doubtful; see the notes after them.", "substrate": {"formula": "SrZrO3", "space_group": "Pm-3m", "lattice_lengths_A": [4.14, 4.14, 4.14], "face": "(110)", "cells_in_the_ending": 1, "outer_planes_before_relaxing": "O, SrZrO at 1.5 Å, O₂ at 2.9 Å (the cut goes through a plane of O₂, and leaves it partly filled, with O)", "on_the_relaxed_bare_face": "each element's outermost atom lies at a depth of 0.0 Å for O, 0.9 Å for Sr and 0.9 Å for Zr", "hse06_gap_eV": 4.85, "r2scan_rvv10_gap_without_spin_orbit_coupling_eV": 3.9, "spin_orbit_coupling_included": true, "bare_ionisation_energy_eV": 7.03, "bare_electron_affinity_eV": 2.18}, "film": {"formula": "Hf", "space_group": "P6_3/mmc", "lattice_lengths_A": [3.183, 3.183, 5.022], "face": "(10-11)", "cells_in_the_ending": 1, "outer_planes_before_relaxing": "Hf, Hf at 0.4 Å, Hf at 2.4 Å, Hf at 2.8 Å", "note": "The lattice lengths are the unstrained crystal's, and the bare levels the strained film's.", "bare_work_function_eV": 3.85}, "fit": "5 cells of Hf(10-11) on 4 of SrZrO₃(110), with [4-51-3] along [1-12], in 96.9 Å² and 190 atoms; the film is strained by +4.1% and +2.2% in the plane and −2.1% along its normal", "values": {"electron_barrier_eV": 0.26, "hole_barrier_eV": 4.59, "work_of_separation_J_per_m2": 2.24, "shortest_distance_across_A": 2.05, "interface_dipole_eV": 1.41}, "standard_errors": {"electron_barrier_eV": 0.2, "hole_barrier_eV": 0.2, "interface_dipole_eV": 0.2}, "definitions": {"electron_barrier_eV": "The substrate's conduction edge less the Fermi level.", "hole_barrier_eV": "The Fermi level less the substrate's valence edge.", "work_of_separation_J_per_m2": "The energy to part the interface into two relaxed slabs, with the film still strained.", "shortest_distance_across_A": "The shortest distance between an atom of the substrate and one of the film.", "interface_dipole_eV": "How far joining raises the film's levels against the substrate's, from where a common vacuum level puts them.", "standard_errors": "Rough allowances for tied endings, a field in a slab, charge in r²SCAN's bands or a semimetal's gap on the k-mesh. They aren't statistical, and leave out the method's own error."}, "search": ["the learned potential PET-MAD, with D3's dispersion, relaxed 32 placings, and has a work of separation of 2.37 J/m² for this one", "SrZrO₃ ends, before relaxing and in one cell of its face, in O, SrZrO at 1.5 Å, O₂ at 2.9 Å (the cut goes through a plane of O₂, and leaves it partly filled, with O)", "Hf ends, before relaxing and in one cell of its face, in Hf, Hf at 0.4 Å, Hf at 2.4 Å, Hf at 2.8 Å"], "other_endings": [], "bonding": "shortest distance across 2.05 Å (Hf–O, the film's atom first); contacts within 1.17 times their covalent radii and 0.7 Å of both atoms' shortest: Hf–O 9.3 per nm² at 2.05–2.23 Å, Hf–Sr 1.0 per nm² at 3.32 Å", "structure": {"cell_A": [[8.28, 5.855, 0.0], [-8.28, 5.855, 0.0], [0.0, 0.0, 44.8]], "symbols": "O Sr Zr O O O Sr Zr O O O Sr Zr O O O Sr Zr O O O Sr Zr O O O Sr Zr O O O Sr Zr O O O Sr Zr O O O Sr Zr O O O Sr Zr O O O Sr Zr O O O Sr Zr O O O Sr Zr O O O Sr Zr O O O Sr Zr O O O Sr Zr O O O Sr Zr O O O Sr Zr O O O Sr Zr O O O Sr Zr O O O Sr Zr O O O Sr Zr O O O Sr Zr O O O Sr Zr O O O Sr Zr O O O Sr Zr O O O Sr Zr O O O Sr Zr O O Hf Hf Hf Hf Hf Hf Hf Hf Hf Hf Hf Hf Hf Hf Hf Hf Hf Hf Hf Hf Hf Hf Hf Hf Hf Hf Hf Hf Hf Hf Hf Hf Hf Hf Hf Hf Hf Hf Hf Hf Hf Hf Hf Hf Hf Hf Hf Hf Hf Hf", "substrate_atoms": 140, "positions_from_the_learned_potential_A": [[6.21, 4.83, 6.98], [-4.14, 5.97, 7.83], [-2.07, 8.99, 7.89], [-4.14, 8.53, 7.69], [-2.07, 7.02, 9.05], [-2.07, 9.86, 9.65], [4.14, 3.08, 10.93], [-2.07, 5.89, 10.73], [-4.14, 5.76, 10.77], [-2.07, 10.25, 12.24], [-2.07, 7.32, 12.24], [-4.14, 5.85, 13.71], [-2.07, 8.78, 13.71], [-4.14, 8.78, 13.71], [-2.07, 7.32, 15.17], [-2.07, 10.25, 15.17], [-4.14, 8.78, 16.63], [-2.07, 5.85, 16.63], [-4.14, 5.85, 16.63], [6.21, 4.39, 18.1], [-2.07, 7.32, 18.1], [-4.14, 5.85, 19.56], [-2.07, 8.78, 19.56], [-4.14, 8.78, 19.56], [-2.07, 7.32, 21.02], [-2.07, 10.25, 21.02], [4.14, 2.96, 22.38], [-2.09, 5.82, 22.47], [-4.14, 6.11, 22.44], [-2.16, 10.15, 23.86], [-1.95, 7.02, 24.18], [-4.14, 5.77, 25.05], [-2.07, 8.64, 25.37], [-4.14, 8.64, 24.98], [6.0, 4.61, 26.72], [2.07, 4.83, 6.98], [0.0, 0.12, 7.83], [2.07, 3.13, 7.89], [0.0, 2.68, 7.69], [-6.21, 7.02, 9.05], [2.07, 4.01, 9.65], [-0.0, 3.08, 10.93], [-6.21, 5.89, 10.73], [0.0, 11.62, 10.77], [2.07, 4.39, 12.24], [-6.21, 7.32, 12.24], [0.0, 0.0, 13.71], [2.07, 2.93, 13.71], [0.0, 2.93, 13.71], [2.07, 1.46, 15.17], [2.07, 4.39, 15.17], [-0.0, 2.93, 16.63], [-6.21, 5.85, 16.63], [0.0, 0.0, 16.63], [2.07, 4.39, 18.1], [2.07, 1.46, 18.1], [0.0, 0.0, 19.56], [2.07, 2.93, 19.56], [-0.0, 2.93, 19.56], [2.07, 1.46, 21.02], [2.07, 4.39, 21.02], [0.05, 2.97, 22.35], [-6.19, 5.82, 22.47], [-0.01, 11.64, 22.5], [2.16, 4.3, 23.86], [-6.33, 7.01, 24.19], [-0.18, 11.48, 25.06], [2.07, 2.78, 25.37], [-0.01, 3.04, 24.86], [2.29, 4.61, 26.72], [-6.21, 4.83, 6.98], [0.0, 5.97, 7.83], [2.07, 8.99, 7.89], [0.0, 8.53, 7.69], [2.07, 7.02, 9.05], [2.07, 9.86, 9.65], [-0.0, 8.93, 10.93], [2.07, 5.89, 10.73], [0.0, 5.76, 10.77], [2.07, 10.25, 12.24], [2.07, 7.32, 12.24], [0.0, 5.85, 13.71], [2.07, 8.78, 13.71], [0.0, 8.78, 13.71], [2.07, 7.32, 15.17], [2.07, 10.25, 15.17], [-0.0, 8.78, 16.63], [2.07, 5.85, 16.63], [0.0, 5.85, 16.63], [-6.21, 4.39, 18.1], [2.07, 7.32, 18.1], [0.0, 5.85, 19.56], [2.07, 8.78, 19.56], [-0.0, 8.78, 19.56], [2.07, 7.32, 21.02], [2.07, 10.25, 21.02], [-0.06, 8.83, 22.36], [2.1, 5.84, 22.45], [0.01, 5.78, 22.5], [-5.87, 4.25, 23.86], [2.28, 7.2, 24.13], [0.19, 5.63, 25.06], [1.99, 8.76, 25.43], [0.01, 8.9, 24.87], [1.22, 10.44, 26.81], [-2.07, 4.83, 6.98], [4.14, 5.97, 7.83], [-2.07, 3.13, 7.89], [4.14, 8.53, 7.69], [6.21, 7.02, 9.05], [-2.07, 4.01, 9.65], [-4.14, 3.08, 10.93], [6.21, 5.89, 10.73], [4.14, 5.76, 10.77], [-2.07, 4.39, 12.24], [6.21, 7.32, 12.24], [4.14, 5.85, 13.71], [-2.07, 2.93, 13.71], [4.14, 8.78, 13.71], [6.21, 7.32, 15.17], [-2.07, 4.39, 15.17], [4.14, 8.78, 16.63], [6.21, 5.85, 16.63], [4.14, 5.85, 16.63], [-2.07, 4.39, 18.1], [6.21, 7.32, 18.1], [4.14, 5.85, 19.56], [-2.07, 2.93, 19.56], [4.14, 8.78, 19.56], [6.21, 7.32, 21.02], [-2.07, 4.39, 21.02], [4.14, 8.71, 22.42], [6.18, 5.84, 22.45], [4.14, 5.86, 22.35], [-2.41, 4.25, 23.86], [5.99, 7.2, 24.13], [4.14, 5.51, 25.14], [-1.99, 2.91, 25.42], [-4.13, 3.49, 26.04], [-1.21, 4.59, 26.82], [-0.81, 9.71, 37.82], [-0.81, 1.27, 37.4], [0.85, 10.99, 35.63], [0.84, 2.5, 35.12], [-0.82, 0.65, 33.2], [0.84, 9.68, 32.76], [0.86, 1.97, 30.8], [-0.74, 11.02, 30.37], [0.8, 9.12, 28.4], [-7.17, 6.36, 28.03], [2.5, 9.71, 37.82], [-5.78, 7.12, 37.4], [-4.12, 5.14, 35.63], [-4.13, 8.36, 35.12], [-5.78, 6.5, 33.2], [-4.13, 3.83, 32.76], [-4.13, 7.87, 30.92], [-5.71, 5.13, 30.38], [-4.13, 3.03, 28.04], [-4.12, 6.74, 28.29], [-2.47, 3.86, 37.82], [-2.47, 7.12, 37.4], [-0.81, 5.14, 35.63], [-0.82, 8.36, 35.12], [-2.47, 6.5, 33.2], [-0.82, 3.83, 32.76], [-0.84, 7.83, 30.81], [-2.54, 5.14, 30.38], [-0.78, 3.26, 28.39], [-1.07, 6.36, 28.03], [4.16, 3.86, 37.82], [4.15, 7.12, 37.4], [5.82, 5.14, 35.63], [-2.47, 2.5, 35.12], [4.15, 6.5, 33.2], [-2.48, 9.68, 32.76], [-2.48, 2.01, 30.78], [4.15, 5.26, 30.35], [-2.43, 9.24, 28.48], [6.05, 6.38, 28.01], [0.85, 3.86, 37.82], [0.84, 7.12, 37.4], [2.5, 5.14, 35.63], [2.49, 8.36, 35.12], [0.84, 6.5, 33.2], [2.49, 3.83, 32.76], [2.5, 7.86, 30.78], [0.77, 5.16, 30.37], [2.45, 3.38, 28.48], [2.25, 6.38, 28.01]], "relaxed_positions_A": [[6.21, 4.83, 6.98], [-4.14, 5.97, 7.83], [-2.07, 8.99, 7.89], [-4.14, 8.53, 7.69], [-2.07, 7.02, 9.05], [-2.07, 9.86, 9.65], [4.14, 3.08, 10.93], [-2.07, 5.89, 10.73], [-4.14, 5.76, 10.77], [-2.07, 10.25, 12.24], [-2.07, 7.32, 12.24], [-4.14, 5.85, 13.71], [-2.07, 8.78, 13.71], [-4.14, 8.78, 13.71], [-2.07, 7.32, 15.17], [-2.07, 10.25, 15.17], [-4.14, 8.78, 16.63], [-2.07, 5.85, 16.63], [-4.14, 5.85, 16.63], [6.21, 4.39, 18.1], [-2.07, 7.32, 18.1], [-4.14, 5.85, 19.56], [-2.07, 8.78, 19.56], [-4.14, 8.78, 19.56], [-2.07, 7.32, 21.02], [-2.07, 10.25, 21.02], [4.14, 2.97, 22.42], [-2.1, 5.82, 22.5], [-4.14, 6.16, 22.45], [-2.21, 10.14, 23.84], [-1.9, 6.97, 24.22], [-4.14, 5.84, 25.1], [-2.04, 8.63, 25.38], [-4.14, 8.54, 24.99], [6.02, 4.55, 26.7], [2.07, 4.83, 6.98], [0.0, 0.12, 7.83], [2.07, 3.13, 7.89], [0.0, 2.68, 7.69], [-6.21, 7.02, 9.05], [2.07, 4.01, 9.65], [-0.0, 3.08, 10.93], [-6.21, 5.89, 10.73], [0.0, 11.62, 10.77], [2.07, 4.39, 12.24], [-6.21, 7.32, 12.24], [0.0, 0.0, 13.71], [2.07, 2.93, 13.71], [0.0, 2.93, 13.71], [2.07, 1.46, 15.17], [2.07, 4.39, 15.17], [0.0, 2.93, 16.63], [-6.21, 5.85, 16.63], [0.0, 0.0, 16.63], [2.07, 4.39, 18.1], [2.07, 1.46, 18.1], [0.0, 0.0, 19.56], [2.07, 2.93, 19.56], [0.0, 2.93, 19.56], [2.07, 1.46, 21.02], [2.07, 4.39, 21.02], [0.04, 2.96, 22.37], [-6.18, 5.82, 22.5], [-0.01, 11.65, 22.48], [2.21, 4.29, 23.84], [-6.38, 6.97, 24.22], [-0.22, 11.48, 25.07], [2.04, 2.78, 25.38], [-0.01, 3.09, 24.8], [2.27, 4.55, 26.7], [-6.21, 4.83, 6.98], [0.0, 5.97, 7.83], [2.07, 8.99, 7.89], [0.0, 8.53, 7.69], [2.07, 7.02, 9.05], [2.07, 9.86, 9.65], [-0.0, 8.93, 10.93], [2.07, 5.89, 10.73], [0.0, 5.76, 10.77], [2.07, 10.25, 12.24], [2.07, 7.32, 12.24], [0.0, 5.85, 13.71], [2.07, 8.78, 13.71], [0.0, 8.78, 13.71], [2.07, 7.32, 15.17], [2.07, 10.25, 15.17], [0.0, 8.78, 16.63], [2.07, 5.85, 16.63], [0.0, 5.85, 16.63], [-6.21, 4.39, 18.1], [2.07, 7.32, 18.1], [0.0, 5.85, 19.56], [2.07, 8.78, 19.56], [0.0, 8.78, 19.56], [2.07, 7.32, 21.02], [2.07, 10.25, 21.02], [-0.04, 8.81, 22.37], [2.1, 5.85, 22.47], [0.01, 5.8, 22.48], [-5.83, 4.24, 23.84], [2.29, 7.19, 24.14], [0.22, 5.62, 25.07], [1.99, 8.8, 25.46], [0.01, 8.94, 24.8], [1.19, 10.38, 26.8], [-2.07, 4.83, 6.98], [4.14, 5.97, 7.83], [-2.07, 3.13, 7.89], [4.14, 8.53, 7.69], [6.21, 7.02, 9.05], [-2.07, 4.01, 9.65], [-4.14, 3.08, 10.93], [6.21, 5.89, 10.73], [4.14, 5.76, 10.77], [-2.07, 4.39, 12.24], [6.21, 7.32, 12.24], [4.14, 5.85, 13.71], [-2.07, 2.93, 13.71], [4.14, 8.78, 13.71], [6.21, 7.32, 15.17], [-2.07, 4.39, 15.17], [4.14, 8.78, 16.63], [6.21, 5.85, 16.63], [4.14, 5.85, 16.63], [-2.07, 4.39, 18.1], [6.21, 7.32, 18.1], [4.14, 5.85, 19.56], [-2.07, 2.93, 19.56], [4.14, 8.78, 19.56], [6.21, 7.32, 21.02], [-2.07, 4.39, 21.02], [4.14, 8.69, 22.48], [6.18, 5.85, 22.47], [4.14, 5.89, 22.28], [-2.44, 4.24, 23.84], [5.99, 7.19, 24.14], [4.14, 5.47, 25.16], [-1.99, 2.94, 25.46], [-4.14, 3.56, 26.07], [-1.19, 4.53, 26.8], [-0.81, 9.7, 37.82], [-0.82, 1.25, 37.4], [0.84, 10.98, 35.63], [0.83, 2.49, 35.12], [-0.82, 0.64, 33.2], [0.83, 9.67, 32.76], [0.88, 1.94, 30.82], [-0.76, 11.03, 30.38], [0.76, 9.05, 28.41], [-7.23, 6.31, 28.02], [2.5, 9.7, 37.82], [-5.79, 7.11, 37.4], [-4.12, 5.12, 35.63], [-4.13, 8.34, 35.12], [-5.79, 6.49, 33.2], [-4.14, 3.81, 32.76], [-4.13, 7.85, 30.96], [-5.74, 5.17, 30.38], [-4.14, 3.08, 28.06], [-4.13, 6.73, 28.31], [-2.47, 3.84, 37.82], [-2.47, 7.11, 37.4], [-0.81, 5.12, 35.63], [-0.82, 8.34, 35.12], [-2.48, 6.49, 33.2], [-0.82, 3.81, 32.76], [-0.86, 7.8, 30.82], [-2.53, 5.17, 30.38], [-0.75, 3.19, 28.4], [-1.04, 6.3, 28.02], [4.15, 3.84, 37.82], [4.15, 7.11, 37.4], [5.81, 5.12, 35.63], [-2.48, 2.49, 35.12], [4.15, 6.49, 33.2], [-2.48, 9.67, 32.76], [-2.49, 1.99, 30.81], [4.14, 5.23, 30.36], [-2.39, 9.19, 28.48], [5.95, 6.36, 28.02], [0.84, 3.84, 37.82], [0.84, 7.11, 37.4], [2.5, 5.12, 35.63], [2.49, 8.34, 35.12], [0.84, 6.49, 33.2], [2.49, 3.81, 32.76], [2.51, 7.84, 30.81], [0.77, 5.17, 30.38], [2.4, 3.34, 28.48], [2.33, 6.35, 28.02]], "largest_force_eV_per_A": 0.028}, "notes_on_the_results": {"warnings": ["SrZrO₃'s bare levels, and so the dipole, are those of its partly filled plane, and may be far from a real surface's. So may the line-up, where the crystals hardly bond.", "The Fermi level has reached r²SCAN's own conduction band, whose carriers hold it back, so the barriers are less sure. The edges are read just behind the relaxed atoms."]}, "run_times": ["structure search with the learned potential PET-MAD and D3 (190 atoms): 497 s on 16 vCPUs (AMD EPYC).", "r²SCAN+rVV10 potentials and edges of a bulk crystal in our DFT code (5 atoms): 4 s on 16 vCPUs (AMD EPYC).", "HSE06 band edges of a bulk crystal in our DFT code (5 atoms): 7 s on 16 vCPUs (AMD EPYC).", "r²SCAN+rVV10 relaxation of a slab in our DFT code, 3 runs (50 to 190 atoms): 139 to 707 s each on 16 vCPUs (AMD EPYC).", "r²SCAN+rVV10 single point of a slab in our DFT code (190 atoms): 472 s on 60 vCPUs (AMD EPYC).", "r²SCAN+rVV10 single point of a slab in our DFT code, 2 runs (50 to 140 atoms): 107 to 113 s each on 16 vCPUs (AMD EPYC)."]}